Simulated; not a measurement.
{"film": "amorphous In–Ga–Zn oxide (In:Ga:Zn = 2:1:1)", "defect": "one added Cl", "series": "Added Cl atoms in amorphous In–Ga–Zn oxide (In:Ga:Zn = 2:1:1), from site to site", "method": "Plane-wave PAW DFT in our DFT code, at the one k-point (¼, ¼, ¼) and at the film's own fixed lattice. r²SCAN found the structures, with the middle of a smooth cutoff at 330 eV in the searches and then at 540 eV. HSE06, DD-PBE0 and HISS are single points at those structures, at 510 eV. DD-PBE0 has 1/ε∞ = 0.267 of exact exchange, by the film's calculated ε∞, and HISS is a double range-separated hybrid. An even number of electrons was relaxed without spin, and then tested for a lower magnetic state in r²SCAN, but not in the hybrids. \"HSE06, relaxed\" is no single point, but has each structure converged again in HSE06. At each charge DFT relaxed starting structures about the site. Where a first round of those gave a form of the wanted sort, with an even number of electrons, a learned potential proposed more. The lowest form of that sort was taken, which needn't be the lowest in the cell. Where hops were searched, it then settled, step by step, into any lower minimum that it reaches with its charge kept, either over less than 0.2 eV or, if that minimum is no hop away, by a way no higher than its lowest hop. The film wasn't annealed about it. Only the ion Cl⁻ was searched, between the film's atoms or in the place of an O that it pushes out. The first starts lay within about 3.5 Å of the chosen O, and were followed wherever they relaxed to. A hop moves the defect by over 1.5 Å, or changes which anions are bonded to each other. It keeps its charge all the way, and in r²SCAN has a barrier back of at least 0.15 eV. Ways on which the charge leaves for a band weren't aimed at, and don't count. A move of under 2.5 Å counts only if the ion both loses a metal and gains one. Changing places with an O was hardly searched. A hop may only cross the void that it's in, and leaving that can take several times as much, so the lowest doesn't show how mobile it is. A hop's barrier is r²SCAN's highest saddle over the start, with no zero-point energy or correction for images. Where it has several, those within 0.1 eV of that one were tested too, and some lower ones, as where its prefactor is large. Its rate adds the waiting time over any of them that lengthens the wait by a quarter or more in some method. An untested one may still be the slowest. A rate is along that one way, and counts no time in any minimum but the start. A hop's end may fall further. A single hop may be undone, so these aren't the activation energies of diffusion. Climbing-image nudged elastic bands (NEBs) ran towards the likeliest neighbouring minima. A saddle was sought at each hump, and any that converged was relaxed down both sides, until saddles, or NEBs with no hump, joined the two ends, or a few rounds had run. The lowest hops found are given, with each sort of end in turn. Rates are from harmonic transition-state theory with quantum modes and no thermal expansion, times Skodje and Truhlar's tunnelling factor for a parabolic barrier. A prefactor is one saddle's rate divided by exp(−barrier/kT), so it includes the zero-point energy, which the barrier leaves out. Every method's rate has r²SCAN's prefactor, in which any other mode within 15 cm⁻¹ of zero counts as 15. The modes are the whole cell's, at the lower cutoff. Structures and charges are r²SCAN's. A way that was still unjoined after a few rounds of NEBs was dropped, unless those put it under every joined hop, in which case more were run. In, Ga and Zn count as bonded to O, F or N within 2.65, 2.35 and 2.5 Å, and to Cl within 0.35 more. Two anions are bonded within 2.1 Å, or 2.3 with Cl. A metal's count of O leaves out an added O₂. Its bond to O is broken or made if it passes that length by 0.15 Å on both sides.", "film's_making": "The film is modelled by 8 cubic, periodic and stoichiometric cells of 171 atoms, with no surface and no hydrogen of their own. A learned potential cooled each from a melt, at 10 K/ps from 1,900 to 700 K, at no pressure. r²SCAN relaxed the cells to zero pressure, though a cube keeps a shear stress of about 1 GPa, and aged them: it put a vacancy (neutral, and +2) or a proton at each O, or a hydride beside each metal atom, relaxed, undid that and relaxed again, and kept any form that was over 0.04 eV lower with no O–O or metal–metal bond. A wider search can still find lower ones. A sputtered or ALD film isn't made so, and its structure may differ.", "known_errors": "At 14 sites of seven such defects in two compositions, r²SCAN's search was repeated with about twice the starts and paths. Two, of F and Cl in an O's place, found lower starts and hadn't ended. Of the others' 14 lowest barriers, eight stayed within 0.05 eV, and six fell, by 3 to 23%, so a lower hop is often missed. Converged again in cells four times as large, in r²SCAN at the lower cutoff, 13 barriers moved by 0.06 eV (root mean square; 4% of their mean), and one of them by about 20%. Another, which moves 26 atoms, didn't converge there. At the same structures, 94 r²SCAN barriers, none of them O₂'s, differed in VASP by 0.05 eV (root mean square; 4% of their mean), and the oxide ion's by 9%. Against the RPA at the same structures, 131 barriers of F, Cl, N₂ and the oxide ion differed by 8% in r²SCAN, 4% in HSE06, 5% in DD-PBE0 and 14% in HISS (root mean squares, over their mean of 1.3 eV). These defects' prefactors weren't tested, and nor was the harmonic approximation.", "lab_check": "We know of no measured barrier or rate that is surely this defect's, so these values are unchecked.", "cell": {"atoms": "In36 Ga18 Zn18 O99", "side_Å": 13.01, "film's_density_g/cm³": 6.1}, "site": "cell 2, site 107, an O that was chosen at random, apart from its cell's others, though its defect then led to a lower form of the cell", "charges": [{"charge": "−1", "start": {"it_is": "a chloride ion", "its_anions": [{"atom": "Cl", "its_metals_(and_how_many_O_each_has)": "In at 2.58 Å (4 O), In at 2.65 Å (5 O), In at 2.79 Å (5 O)", "Bader_charge_e": -0.67}]}, "search": "42 relaxations at neighbouring places, 34 NEBs and 17 saddles, some of which may be the same", "hops": [{"hop": "Cl moves to another place", "its_move_Å": 3.62, "its_metals": {"kept": "In", "lost": "In2", "gained": "none"}, "saddles_on_the_way": 4, "film's_change": {"furthest_move": "Cl by 3.62 Å", "move_over_0.5_Å": "1 Cl, 10 O, 2 In and 3 Zn", "bonds_broken": "5 In–O and 5 Zn–O", "bonds_made": "7 In–O and 4 Zn–O"}, "saddle": {"its_unstable_mode_moves_most": "Cl", "its_anions": [{"atom": "Cl", "its_metals_(and_how_many_O_each_has)": "Zn at 2.40 Å (4 O), In at 2.54 Å (5 O)", "Bader_charge_e": -0.67}], "atoms_within_3.5_Å_of_the_moving_Cl_xyz": "Cl 0.00 0.00 0.00; Zn -1.01 2.02 -0.82; In -2.18 -0.64 1.13; O 2.06 -1.83 0.20; Ga 2.80 -0.13 0.19; O -2.39 1.38 0.66; O 0.54 1.86 -2.12; O -0.70 -2.13 1.97; Zn 0.75 -2.97 0.89; O 2.99 1.75 -0.04", "imaginary_wavenumber_cm⁻¹": 77}, "end": {"it_is": "a chloride ion", "its_anions": [{"atom": "Cl", "its_metals_(and_how_many_O_each_has)": "In at 2.59 Å (5 O)", "Bader_charge_e": -0.69}]}, "end_over_the_start_eV": {"r²SCAN": 0.73, "HSE06": 0.79, "DD-PBE0": 0.81, "HISS": 0.94, "HSE06, relaxed": 0.77}, "barrier_eV": {"r²SCAN": 1.98, "HSE06": 1.98, "DD-PBE0": 2.0, "HISS": 2.09, "HSE06, relaxed": 1.98}, "barrier's_range_across_methods": {"eV": 0.12, "percent_of_their_mean": 6}, "zero-point_change_eV": -0.02, "rates": {"100 °C": {"prefactor_THz": 190.0, "log10_of_the_rate_per_second": {"r²SCAN": -12.4, "HSE06": -12.5, "DD-PBE0": -12.7, "HISS": -14.0, "HSE06, relaxed": -12.5}, "range_in_decades": 1.6}, "250 °C": {"prefactor_THz": 200.0, "log10_of_the_rate_per_second": {"r²SCAN": -4.7, "HSE06": -4.8, "DD-PBE0": -4.9, "HISS": -5.9, "HSE06, relaxed": -4.8}, "range_in_decades": 1.1}, "400 °C": {"prefactor_THz": 200.0, "log10_of_the_rate_per_second": {"r²SCAN": -0.5, "HSE06": -0.5, "DD-PBE0": -0.6, "HISS": -1.4, "HSE06, relaxed": -0.5}, "range_in_decades": 0.9}}, "notes": ["Much of the cell rearranges on the way, so its barrier and prefactor may depend strongly on the cell's size."]}, {"hop": "Cl moves to another place", "its_move_Å": 4.71, "its_metals": {"kept": "none", "lost": "In3", "gained": "InZn"}, "saddles_on_the_way": 1, "film's_change": {"furthest_move": "Cl by 4.71 Å", "move_over_0.5_Å": "1 Cl, 17 O, 6 In, 2 Ga and 2 Zn", "bonds_broken": "9 In–O, 2 Ga–O and 2 Zn–O", "bonds_made": "9 In–O and 2 Zn–O"}, "saddle": {"its_unstable_mode_moves_most": "O", "its_anions": [{"atom": "Cl", "its_metals_(and_how_many_O_each_has)": "In at 2.40 Å (4 O), In at 2.76 Å (5 O), In at 2.79 Å (5 O)", "Bader_charge_e": -0.66}], "moving_O's_metals": "In at 2.11 Å (5 O), In at 2.16 Å (6 O), Zn at 2.20 Å (5 O)", "atoms_within_3.5_Å_of_the_moving_O_xyz": "O 0.00 0.00 0.00; In -1.65 -0.88 -0.97; In 1.20 0.32 -1.76; Zn 0.87 1.77 0.98; O 1.80 1.96 -0.72; In 0.43 -0.39 2.72; O 2.08 0.37 1.84; O -2.79 0.62 -0.17; O -0.36 -1.04 -2.66; O -0.37 1.55 2.80; O 2.18 -1.51 -1.88; Cl -1.87 -1.06 2.51", "imaginary_wavenumber_cm⁻¹": 61}, "end": {"it_is": "a chloride ion", "its_anions": [{"atom": "Cl", "its_metals_(and_how_many_O_each_has)": "Zn at 2.44 Å (4 O), In at 2.52 Å (5 O)", "Bader_charge_e": -0.69}]}, "end_over_the_start_eV": {"r²SCAN": 0.34, "HSE06": 0.3, "DD-PBE0": 0.3, "HISS": 0.35, "HSE06, relaxed": 0.25}, "barrier_eV": {"r²SCAN": 2.34, "HSE06": 2.28, "DD-PBE0": 2.28, "HISS": 2.31, "HSE06, relaxed": 2.26}, "barrier's_range_across_methods": {"eV": 0.09, "percent_of_their_mean": 4}, "zero-point_change_eV": 0.02, "rates": {"100 °C": {"prefactor_THz": 4.0, "log10_of_the_rate_per_second": {"r²SCAN": -19.1, "HSE06": -18.1, "DD-PBE0": -18.2, "HISS": -18.6, "HSE06, relaxed": -17.9}, "range_in_decades": 1.2}, "250 °C": {"prefactor_THz": 4.5, "log10_of_the_rate_per_second": {"r²SCAN": -9.9, "HSE06": -9.3, "DD-PBE0": -9.3, "HISS": -9.6, "HSE06, relaxed": -9.1}, "range_in_decades": 0.8}, "400 °C": {"prefactor_THz": 4.7, "log10_of_the_rate_per_second": {"r²SCAN": -4.9, "HSE06": -4.4, "DD-PBE0": -4.4, "HISS": -4.6, "HSE06, relaxed": -4.2}, "range_in_decades": 0.7}}, "notes": ["Much of the cell rearranges on the way, so its barrier and prefactor may depend strongly on the cell's size."]}], "barriers_of_the_other_hops_that_were_found,_in_r²SCAN_at_the_lower_cutoff_eV": [2.64, 3.15], "notes": ["While its hops were searched, it settled 0.17 eV under the first search's lowest form, in r²SCAN, and they start from there."]}], "note_on_the_runs": "A run of rough relaxations has up to four, with the time of all and the steps of the longest.", "run_times": ["rough r²SCAN relaxations of a search, in our DFT code, 24 runs (172 atoms): 270 to 2,826 s each on 4 vCPUs (AMD EPYC, Intel Xeon).", "rough r²SCAN bands, with their saddles and descents, in our DFT code, 79 runs (172 atoms): 181 to 9,705 s each on 4 vCPUs (AMD EPYC, Intel Xeon).", "r²SCAN saddle search and single point, in our DFT code, 2 runs (172 atoms): 229 to 233 s each on 8 vCPUs (AMD EPYC).", "single points in HSE06, DD-PBE0, HISS, with the search for lower states, in our DFT code, 4 runs (172 atoms): 42 to 44 s each on one H100.", "HSE06 saddle search and single point, in our DFT code, 2 runs (172 atoms): 36 to 45 s each on one H100.", "r²SCAN relaxation and single point, in our DFT code, 2 runs (172 atoms): 179 to 329 s each on 8 vCPUs (AMD EPYC).", "HSE06 relaxation and single point, in our DFT code, 2 runs (172 atoms): 26 to 28 s each on one H100.", "the whole cell's rough r²SCAN force constants, by finite differences, in our DFT code, 3 runs (172 atoms): 194 to 255 s each on one H100."]}